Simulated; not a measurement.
{"step": "Mo(N(CH3)2)(NH2)* → Mo(N(CH3)2)(NH)* + H*", "face": "β-Mo₂N(001)", "method": "r²SCAN+rVV10 single points in two plane-wave PAW programs, our DFT code and VASP 6.6.1 (at 600 eV, mostly on its GW or hard potentials, with real-space projectors and from a rough start in RPBE), on a saddle and the minima on its two sides, as rev-vdW-DF2 made them from a learned potential's path. They share the slab of 108 atoms, the k-mesh and the smearing. Both values are without spin, so that they can be compared. rev-vdW-DF2 found no moment at the saddle, though r²SCAN may have a lower, magnetic state. The minima needn't be the lowest states of the reactants and products, and a star marks what is adsorbed. This tests the programs, and says nothing of the functional's own error.", "bonded": {"before": "Mo to 4 Mo; N to 1 Mo (×2)", "top": "Mo to 4 Mo; N to 1 Mo (×2); H to 1 Mo", "after": "Mo to 4 Mo; N to 1 Mo (×2); H to 4 Mo"}, "top_above_the_minimum_before_it_eV": {"our DFT code": 1.178, "VASP": 1.169, "difference": "0.009 eV, 0.8% of their mean size"}, "top_above_the_minimum_after_it_eV": {"our DFT code": 1.262, "VASP": 1.262, "difference": "0.000 eV, 0.0% of their mean size"}, "run_times": ["r²SCAN+rVV10 single point on a slab in our DFT code, with a search for lower electronic states, 3 runs (121 atoms): 329 to 396 s each on 16 vCPUs (AMD EPYC, Intel Xeon)."]}